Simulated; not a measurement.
{"property": "ideal tensile strength", "host": "NbAl3", "host_structure": "D0₂₂", "load": "tension along [1 0 0]", "hydrostatic_pressure_GPa": -2, "series": ["The ideal strength of D0₂₂ NbAl3 in tension along [1 0 0], by pressure"], "definition": "The crystal is stretched along [1 0 0], which is z, with its atoms and the other five stresses relaxed. The x axis is along [0 1 0]. The pressure, which is negative in tension, is applied first and kept. Strains are from that state, and stresses are beyond it. The ideal strength is the first peak of the true stress against the engineering strain, along a path that keeps the cell's periodicity and the symmetry that the load leaves. It is an upper bound for a crystal with no defects, and real ones usually fail far below it.", "method": "r²SCAN, PBEsol and RPBE each relaxed the crystal and followed its own path, in VASP 6.6.1 (a patched build), in a cell of 4 atoms with 3,087 k-points and Methfessel–Paxton smearing of 0.2 eV. All values are from plane waves to 600 eV and the PAW datasets Nb_sv_GW and Al. Stresses were corrected for the basis's Pulay stress. An optimiser of ours relaxed whatever the load's symmetry leaves free, until what was left should change the stress by about 1% or 0.02 GPa, though a point, even the peak, can be some 6% high where the crystal is about to give way. The highest point was then nudged, within that symmetry, and relaxed again more tightly. A fall of under 2% or 0.12 GPa isn't counted as a peak. The peak is the highest calculated point, so its strain can be off by half a step, and its stress can be about 2% low. The runs had no spin, and at the highest stress a start from parallel moments found no lower state. r²SCAN's path was tested near its highest stress, and further back if it was unstable there. The test took the phonons by finite displacements (Phonopy), at the 8 wavevectors of a supercell of 32 atoms with 128 k-points, and long waves in every direction from the elastic constants under that stress. It misses instabilities at other wavevectors, and any that has healed by that strain. Wavevectors are in the conventional cell's reciprocal vectors. There is no spin–orbit coupling, zero-point motion or temperature.", "known_errors": "Values of this sort haven't been checked against measurements. In a sample of cases, a finer k-mesh with less smearing moved most peaks by under 1%, but several metals' by up to 7%. Where a curve pauses, the mesh can also decide whether that pause counts as the first peak, and so change the value severalfold. Single points in a second code, our DFT code, on the same structures gave most peak stresses within 2%, and all over 1 GPa within 6%. A metal's first slope is less certain than its peak. ", "peak_stress_GPa": {"r2SCAN": 23.8, "PBEsol": 20.9, "RPBE": 19.5}, "agreement": "The methods span 4.3 GPa, or 20% of their mean size.", "strain_at_the_peak_percent": {"r2SCAN": 15.7, "PBEsol": 14.5, "RPBE": 15.0}, "how_the_path_ends": {"r2SCAN, PBEsol and RPBE": "The stress passes through a smooth peak."}, "earlier_instability": "In r²SCAN the path becomes unstable at about 14.5% strain and 23.4 GPa, which is 98% of its highest stress, by a soft phonon at q = (0.5, 0.5, 0). Beyond that the crystal would leave this path. It may fail there, or turn into a less symmetric form that carries more, which wasn't followed.", "unstrained_crystal": {"space_group": "I4/mmm (139)", "conventional_cell_to_which_the_indices_refer": {"r2SCAN": {"a_ang": 3.851, "c_ang": 8.618}, "PBEsol": {"a_ang": 3.844, "c_ang": 8.618}, "RPBE": {"a_ang": 3.896, "c_ang": 8.732}}, "structure_r2SCAN": {"cell_ang": [[1.925, 4.309, -1.925], [-1.925, 4.309, 1.925], [1.925, -4.309, 1.925]], "atoms_ang": ["Nb 0.000 0.000 0.000", "Al 0.000 4.309 0.000", "Al 1.925 2.154 0.000", "Al 0.000 2.154 1.925"]}}, "path_r2SCAN": {"columns": ["strain_percent", "stress_GPa", "enthalpy_meV_per_atom", "volume_change_percent", "strain_along_x_percent", "strain_along_y_percent", "the_Nb–Al_bond_that_stretches_most_ang"], "rows": ["0.0 | -0.01 | 0.0 | 0.0 | 0.0 | 0.0 | 2.889", "1.0 | 2.16 | 1.1 | 0.6 | -0.3 | -0.1 | 2.902", "2.5 | 5.32 | 6.7 | 1.4 | -0.8 | -0.2 | 2.922", "5.0 | 10.3 | 25.9 | 2.9 | -1.6 | -0.4 | 2.956", "7.5 | 14.8 | 56.5 | 4.6 | -2.3 | -0.4 | 2.993", "10.0 | 18.7 | 97.1 | 6.2 | -3.1 | -0.4 | 3.031", "12.5 | 21.8 | 145.7 | 7.8 | -3.9 | -0.3 | 3.071", "15.0 | 23.7 | 199.9 | 9.1 | -5.2 | 0.0 | 3.114", "15.7 | 23.8 | 215.8 | 9.3 | -5.8 | 0.3 | 3.127", "16.2 | 23.7 | 227.9 | 9.4 | -6.3 | 0.5 | 3.138", "16.9 | 23.1 | 241.7 | 9.5 | -7.0 | 0.7 | 3.15", "17.5 | 21.0 | 254.2 | 8.9 | -8.6 | 1.4 | 3.165"]}, "tests_of_stability_r2SCAN": {"columns": ["strain_percent", "lowest_phonon", "stiffness_of_the_softest_long_wave_GPa"], "rows": ["10.0 | 2.92 THz at q = (0, 0, 1) | 53.0", "12.5 | 2.27 THz at q = (0, 0, 1) | 35.7", "15.0 | 1.24i THz at q = (0.5, 0.5, 0) | 16.0"]}, "path_PBEsol_strain_percent_and_stress_GPa": "0.0 0.0; 1.0 2.05; 2.5 5.06; 5.0 9.78; 7.5 14.0; 10.0 17.6; 12.5 20.2; 13.8 20.8; 14.5 20.9; 15.0 20.9; 15.6 20.4; 16.2 19.5; 17.5 2.26", "path_RPBE_strain_percent_and_stress_GPa": "0.0 0.02; 1.0 1.92; 2.5 4.72; 5.0 9.09; 7.5 13.0; 10.0 16.3; 12.5 18.8; 13.8 19.4; 15.0 19.5; 15.6 19.2; 16.2 18.4; 17.5 13.5", "at_the_highest_stress_r2SCAN": {"space_group": "Immm (71)", "stresses_xx_yy_zz_yz_xz_xy_GPa_tension_positive": [0.0, -0.02, 23.8, 0.0, 0.0, 0.0], "bonds_in_the_cell_with_their_lengths_unstrained_and_here_ang": ["4 Nb–Al: 2.89 to 3.13", "4 Al–Al: 2.89 to 3.08", "4 Nb–Al: 2.72 to 2.87", "4 Al–Al: 2.72 to 2.87", "4 Al–Al: 2.89 to 2.85", "4 Nb–Al: 2.89 to 2.79"], "structure": {"cell_ang": [[1.814, 4.32, -2.228], [-1.814, 4.32, 2.228], [1.814, -4.32, 2.228]], "atoms_ang": ["Nb 0.000 0.000 0.000", "Al 0.000 4.320 0.000", "Al 1.814 2.126 0.000", "Al 0.000 2.195 2.228"]}}, "run_times": ["r²SCAN relaxation of the crystal, in VASP, 2 runs (4 atoms): 342 to 722 s each on 16 vCPUs (AMD EPYC, Intel Xeon).", "r²SCAN relaxations along the path, in VASP, 3 runs (4 atoms): 460 to 1,346 s each on 16 vCPUs (AMD EPYC).", "r²SCAN single point at the peak, and a trial of moments, in VASP (4 atoms): 594 s on 16 vCPUs (AMD EPYC).", "r²SCAN phonons and stiffness of the unstrained crystal, in VASP (32 atoms): 5,126 s on 32 vCPUs (AMD EPYC).", "r²SCAN phonons and stiffness of the strained crystal, in VASP, 3 runs (32 atoms): 4,368 to 6,416 s each on 32 vCPUs (AMD EPYC).", "PBEsol relaxation of the crystal, in VASP (4 atoms): 85 s on 16 vCPUs (AMD EPYC).", "PBEsol relaxations along the path, in VASP (4 atoms): 1,080 s on 16 vCPUs (AMD EPYC).", "RPBE relaxation of the crystal, in VASP (4 atoms): 97 s on 16 vCPUs (Intel Xeon).", "RPBE relaxations along the path, in VASP (4 atoms): 1,102 s on 16 vCPUs (AMD EPYC)."]}